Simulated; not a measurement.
{"material": "I4₁/amd GdVO₄(110) on P2₁/c La₂Si₂O₇(001)", "family": "junctions of semiconductors and insulators", "design": {"substrate": "La2Si2O7", "film": "GdVO4", "fit": 1}, "method": "One abrupt interface between two stoichiometric slabs in vacuum, at 0 K, with the film strained to the substrate. Indices are on the axes of each space group's standard setting. Each crystal was relaxed beforehand in r²SCAN+rVV10 in VASP. The learned potential PET-MAD ranked its faces and endings, and with D3 chose the arrangement, and but for magnetic metals and some other magnets set the film's thinning and inner displacements and each slab's far face, which DFT holds as they are. r²SCAN+rVV10 in our DFT code (PAW, 480 eV, dipole correction) relaxed up to 6 Å on each side of the interface, and the same atoms of each slab alone, for up to three pairs of endings. The values are those of the pair with the highest work of separation less the cost of its two cuts, which is the potential's less what the bare slabs gain in DFT. Band edges are those of the unstrained bulk crystals in HSE06, plus any spin–orbit shift from r²SCAN in VASP, lined up by the atoms' potentials in each slab's middle, and followed to the interface along any field there.", "check_against_measurements": {"summary": "The valence offsets were compared with published measurements on 103 pairs, whatever face was measured, and the conduction offsets on 40, many of them derived from measured gaps. They were 0.91 and 0.93 eV off (root mean square). Half of the valence offsets were within 0.38 eV, but 19 missed by over 1 eV, and the worst by 3.9 eV. Sorted afterwards, those with a face that is said to be made neutral by a partly filled plane, or with a warning of a field, did no better than predicting no change, and those with a gap of over 6 eV were about 1.2 eV off. The work and the dipole are unchecked. About a fifth of the library was added after this comparison: most of its magnets, ordered alloys and semimetals, every crystal of over 24 atoms, and those with Pr, Nd or a noble gas.", "properties": {"valence offset": {"bar": "missed, with a mean error in a change of 0.92 eV, against a bar of 0.35 and 1.76 for predicting no change", "least_change_taken_as_resolved": "0.95 eV"}, "conduction offset": {"bar": "missed, with a mean error in a change of 0.70 eV, against a bar of 0.35 and 1.42 for predicting no change", "least_change_taken_as_resolved": "0.95 eV"}}}, "known_limit": "Where our DFT code holds a lanthanide's 4f shell in the core, it uses pslibrary's PAW files with an added f projector. That projector was set by agreement with VASP, so a repeat in VASP isn't wholly independent.", "warnings": ["The 4f electrons of Gd are held in the core, as for a trivalent atom, by pslibrary's PAW files with an added f projector that was set by agreement with VASP.", "Only those faces of La₂Si₂O₇ that have small cells were tried, so it may have one of lower energy.", "Nothing tests how far the two crystals would react in time, or whether this interface could be grown. Other faces, endings or oxygen contents can give very different values."], "caution": "Some of these results are doubtful; see the notes after them.", "substrate": {"formula": "La2Si2O7", "space_group": "P2_1/c", "lattice_lengths_A": [5.424, 8.746, 14.177], "face": "(001)", "cells_in_the_ending": 1, "outer_planes_before_relaxing": "LaO₂, SiO at 0.9 Å, LaO₂ at 2.1 Å, O₂ at 2.4 Å", "on_the_relaxed_bare_face": "each element's outermost atom lies at a depth of 0.0 Å for O, 0.5 Å for La and 0.7 Å for Si", "hse06_gap_eV": 6.95, "r2scan_rvv10_gap_without_spin_orbit_coupling_eV": 5.57, "spin_orbit_coupling_included": true, "bare_ionisation_energy_eV": 8.07, "bare_electron_affinity_eV": 1.12}, "film": {"formula": "GdVO4", "space_group": "I4_1/amd", "lattice_lengths_A": [7.159, 7.159, 6.317], "face": "(110)", "cells_in_the_ending": 1, "outer_planes_before_relaxing": "O₂, GdV at 0.9 Å, O₂ at 1.9 Å, O₂ at 2.5 Å", "on_the_relaxed_bare_face": "each element's outermost atom lies at a depth of 0.0 Å for O, 0.9 Å for V and 1.1 Å for Gd", "note": "The lattice lengths are the unstrained crystal's, and the bare levels the strained film's.", "hse06_gap_eV": 4.46, "r2scan_rvv10_gap_without_spin_orbit_coupling_eV": 3.31, "spin_orbit_coupling_included": true, "bare_ionisation_energy_eV": 8.8, "bare_electron_affinity_eV": 4.34}, "fit": "3 cells of GdVO₄(110) on 2 of La₂Si₂O₇(001), with [1-10] along [110], in 94.9 Å² and 276 atoms; the film is strained by +3.2% and −4.2% in the plane and +0.3% along its normal", "values": {"valence_offset_eV": -0.53, "conduction_offset_eV": -3.02, "work_of_separation_J_per_m2": 0.88, "shortest_distance_across_A": 2.2, "interface_dipole_eV": 0.21, "alignment": "staggered (type II), with the lower conduction edge in GdVO₄ and the higher valence edge in La₂Si₂O₇"}, "standard_errors": {}, "definitions": {"valence_offset_eV": "The film's valence edge less the substrate's.", "conduction_offset_eV": "The film's conduction edge less the substrate's.", "work_of_separation_J_per_m2": "The energy to part the interface into two relaxed slabs, with the film still strained.", "shortest_distance_across_A": "The shortest distance between an atom of the substrate and one of the film.", "interface_dipole_eV": "How far joining raises the film's levels against the substrate's, from where a common vacuum level puts them."}, "search": ["the learned potential PET-MAD, with D3's dispersion, relaxed 32 placings of 2 pairs of endings, and has a work of separation of 0.98 J/m² for this one", "La₂Si₂O₇ ends, before relaxing and in one cell of its face, in LaO₂, SiO at 0.9 Å, LaO₂ at 2.1 Å, O₂ at 2.4 Å", "GdVO₄ ends, before relaxing and in one cell of its face, in O₂, GdV at 0.9 Å, O₂ at 1.9 Å, O₂ at 2.5 Å", "the potential has no spin, and was given Y in place of Gd"], "other_endings": ["in the same DFT with La₂Si₂O₇ ending in LaO, O at 0.4 Å, SiO at 1.2 Å, LaO₂ at 2.4 Å, which ranks 0.11 J/m² behind: valence offset −1.24 eV, conduction offset −3.73 eV, dipole +1.10 eV and work of separation 0.89 J/m², with a bare ionisation energy of 6.46 eV for La₂Si₂O₇ and Gd–O nearest across (its joined cell's furthest atom, of La, moved 1.63 Å; less sure, for a rearranged joined cell)"], "bonding": "shortest distance across 2.20 Å (Gd–O, the film's atom first); contacts within 1.17 times their covalent radii and 0.7 Å of both atoms' shortest: Gd–O 3.2 per nm² at 2.20–2.66 Å, O–La 3.2 per nm² at 2.35–2.74 Å", "structure": {"cell_A": [[5.424, 8.746, 0.0], [-5.424, 8.746, 0.0], [0.0, 0.0, 53.76]], "symbols": "O O La Si O O La O O O Si Si O O O La O O Si La O O O O La Si O O La O O O Si Si O O O La O O Si La O O O O La Si O O La O O O Si Si O O O La O O Si La O O O O La Si O O La O O O Si Si O O O La O O Si La O O O O La Si O O La O O O Si Si O O O La O O Si La O O O O La Si O O La O O O Si Si O O O La O O Si La O O O O Gd V O O O O Gd V O O O O Gd V O O O O Gd V O O O O Gd V O O O O Gd V O O O O Gd V O O O O Gd V O O O O Gd V O O O O Gd V O O O O Gd V O O O O Gd V O O O O Gd V O O O O Gd V O O O O Gd V O O O O Gd V O O O O Gd V O O O O Gd V O O O O Gd V O O O O Gd V O O O O Gd V O O O O Gd V O O O O Gd V O O O O Gd V O O", "substrate_atoms": 132, "positions_from_the_learned_potential_A": [[0.54, 3.92, 7.3], [-1.93, 12.0, 6.67], [-3.74, 10.9, 7.21], [-1.02, 12.96, 7.61], [-1.37, 14.52, 7.65], [1.25, 6.98, 8.82], [4.32, 7.54, 8.91], [0.1, 1.23, 8.88], [-1.27, 12.36, 9.16], [-2.48, 9.98, 9.12], [-1.14, 10.81, 9.58], [1.47, 6.64, 10.36], [2.85, 7.35, 10.87], [1.41, 5.08, 10.83], [0.22, 7.45, 11.09], [-3.96, 9.67, 11.13], [-0.9, 10.66, 11.17], [-3.46, 11.62, 12.26], [1.58, 4.43, 12.32], [4.2, 7.08, 13.01], [2.81, 5.11, 13.14], [0.22, 4.67, 13.21], [-2.7, 9.04, 13.3], [0.14, 0.74, 13.37], [-1.26, 11.45, 13.5], [-4.05, 8.81, 14.18], [0.98, 7.25, 14.25], [3.78, 6.43, 15.31], [1.49, 5.32, 15.37], [-2.65, 11.84, 15.5], [-3.88, 9.43, 15.68], [0.18, 3.02, 15.76], [-3.88, 10.97, 16.18], [-1.36, 15.27, 16.89], [0.01, 5.73, 17.32], [4.07, 8.06, 17.4], [2.84, 5.65, 17.57], [-1.31, 12.17, 17.71], [-3.59, 11.06, 17.77], [-0.79, 10.25, 18.83], [4.24, 8.68, 18.89], [1.44, 6.04, 19.58], [0.05, 8.01, 19.71], [2.88, 8.45, 19.77], [-0.03, 12.82, 19.87], [-2.62, 12.38, 19.94], [-4.01, 10.42, 20.06], [-1.39, 13.05, 20.77], [-1.77, 14.61, 20.82], [1.03, 6.54, 21.91], [4.14, 7.82, 21.95], [-0.08, 1.27, 21.95], [-1.2, 12.41, 22.25], [-2.71, 10.21, 22.2], [-1.29, 10.85, 22.7], [1.34, 6.62, 23.48], [2.59, 7.62, 23.84], [1.85, 5.22, 24.2], [0.06, 7.4, 24.12], [-4.17, 9.88, 24.18], [-1.08, 10.46, 24.24], [1.57, 2.84, 25.62], [1.13, 4.39, 25.5], [3.72, 6.34, 25.71], [1.82, 5.14, 26.77], [-0.42, 4.65, 25.19], [0.54, 12.67, 7.3], [-1.93, 3.25, 6.67], [1.68, 10.9, 7.21], [-1.02, 4.22, 7.61], [-1.37, 5.78, 7.65], [-4.18, 6.98, 8.82], [-1.11, 7.54, 8.91], [0.1, 9.98, 8.88], [-1.27, 3.62, 9.16], [2.94, 9.98, 9.12], [-1.14, 2.06, 9.58], [-3.95, 6.64, 10.36], [-2.57, 7.35, 10.87], [1.41, 13.82, 10.83], [0.22, 16.19, 11.09], [1.46, 9.67, 11.13], [-0.9, 1.91, 11.17], [1.96, 11.62, 12.26], [1.58, 13.18, 12.32], [-1.22, 7.08, 13.01], [-2.62, 5.11, 13.14], [0.22, 13.41, 13.21], [2.73, 9.04, 13.3], [0.14, 9.48, 13.37], [-1.26, 2.7, 13.5], [1.37, 8.81, 14.18], [-4.44, 7.25, 14.25], [-1.64, 6.43, 15.31], [1.49, 14.06, 15.37], [2.77, 11.84, 15.5], [1.54, 9.43, 15.68], [0.18, 11.76, 15.76], [1.55, 10.97, 16.18], [-1.36, 6.52, 16.89], [0.01, 14.47, 17.32], [-1.35, 8.06, 17.4], [-2.58, 5.65, 17.57], [-1.31, 3.43, 17.71], [1.83, 11.06, 17.77], [-0.79, 1.5, 18.83], [-1.18, 8.68, 18.89], [1.44, 14.79, 19.58], [0.05, 16.76, 19.71], [-2.54, 8.45, 19.77], [-0.03, 4.08, 19.87], [2.8, 12.38, 19.94], [1.41, 10.42, 20.06], [-1.39, 4.3, 20.77], [-1.77, 5.86, 20.83], [0.98, 15.37, 21.89], [-1.24, 7.82, 21.92], [-0.07, 10.01, 21.96], [-1.22, 3.65, 22.25], [2.7, 10.16, 22.25], [4.1, 10.84, 22.72], [-4.11, 6.7, 23.45], [-2.85, 7.71, 23.77], [1.86, 14.05, 24.1], [0.05, 16.21, 24.15], [1.22, 9.85, 24.36], [-1.02, 1.73, 24.24], [1.63, 11.72, 25.38], [1.13, 13.23, 25.4], [-1.63, 6.38, 25.56], [1.76, 14.13, 26.61], [-0.43, 13.45, 25.17], [1.1, 7.44, 47.09], [2.54, 10.79, 47.09], [-0.89, 7.66, 45.97], [1.82, 12.03, 46.2], [0.38, 5.8, 45.26], [-2.17, 3.69, 45.26], [-2.16, 6.53, 44.52], [0.38, 2.96, 44.52], [-0.89, 4.74, 43.65], [-3.6, 6.2, 43.64], [2.3, 13.65, 42.69], [1.35, 4.59, 42.69], [-1.36, 3.14, 42.04], [-0.42, 6.35, 42.05], [1.82, 12.03, 41.12], [-0.89, 7.66, 41.09], [3.11, 10.3, 40.18], [0.54, 7.94, 40.18], [0.54, 5.02, 39.54], [-2.32, 4.47, 39.54], [-3.6, 6.2, 38.59], [-0.89, 4.74, 38.63], [-0.42, 3.43, 37.67], [-1.35, 6.06, 37.67], [1.36, 7.52, 36.97], [2.29, 10.71, 36.97], [-0.89, 7.66, 36.05], [1.82, 12.03, 36.01], [0.39, 5.92, 35.1], [-2.17, 3.56, 35.1], [-2.18, 6.48, 34.47], [0.39, 3.01, 34.46], [-0.89, 4.74, 33.52], [-3.6, 6.2, 33.55], [2.3, 13.62, 32.61], [1.33, 4.61, 32.61], [-1.33, 3.12, 31.93], [-0.43, 6.42, 31.99], [1.82, 12.01, 31.04], [-0.91, 7.67, 30.97], [3.17, 10.35, 29.98], [0.51, 7.9, 30.02], [0.57, 5.04, 29.58], [-2.34, 4.42, 29.52], [-3.66, 6.11, 28.7], [-0.86, 4.76, 28.68], [-0.35, 3.5, 27.74], [-1.37, 6.2, 27.85], [-4.32, 10.36, 47.09], [2.54, 4.96, 47.09], [-0.89, 1.83, 45.97], [1.82, 6.2, 46.2], [-5.04, 8.71, 45.26], [3.26, 6.6, 45.26], [3.26, 9.44, 44.52], [0.38, 14.62, 44.52], [4.53, 7.66, 43.65], [1.82, 9.12, 43.64], [2.3, 7.82, 42.69], [-4.08, 7.51, 42.69], [-1.36, 14.8, 42.04], [5.01, 9.26, 42.05], [1.82, 6.2, 41.12], [-0.89, 1.83, 41.09], [-2.32, 13.21, 40.18], [0.54, 2.11, 40.18], [-4.89, 7.94, 39.54], [3.11, 7.38, 39.54], [1.82, 9.12, 38.59], [4.54, 7.66, 38.63], [-0.42, 15.09, 37.67], [4.07, 8.98, 37.67], [-4.07, 10.43, 36.97], [2.29, 4.88, 36.97], [-0.89, 1.83, 36.05], [1.82, 6.2, 36.01], [-5.03, 8.84, 35.1], [3.25, 6.48, 35.1], [3.25, 9.39, 34.47], [0.39, 14.67, 34.46], [4.53, 7.66, 33.52], [1.82, 9.12, 33.55], [2.3, 7.8, 32.6], [-4.06, 7.52, 32.58], [-1.39, 14.72, 32.01], [5.03, 9.25, 31.82], [1.81, 6.19, 31.08], [-0.83, 1.87, 30.92], [-2.32, 13.21, 30.05], [0.62, 2.19, 30.06], [-4.84, 8.13, 29.21], [3.16, 7.49, 29.7], [1.78, 9.14, 28.73], [4.45, 7.67, 28.6], [-0.57, 14.95, 27.9], [3.61, 8.53, 27.35], [1.1, 13.27, 47.09], [-2.88, 7.88, 47.09], [-0.89, 13.49, 45.97], [-3.6, 9.12, 46.2], [0.38, 11.63, 45.26], [-2.17, 9.52, 45.26], [-2.16, 12.36, 44.52], [0.38, 8.79, 44.52], [-0.89, 10.57, 43.65], [1.82, 3.29, 43.64], [-3.12, 10.73, 42.69], [1.35, 10.42, 42.69], [-1.36, 8.97, 42.04], [-0.42, 12.18, 42.05], [-3.6, 9.12, 41.12], [-0.89, 13.49, 41.09], [-2.32, 7.38, 40.18], [0.54, 13.77, 40.18], [0.54, 10.85, 39.54], [-2.32, 10.3, 39.54], [1.82, 3.29, 38.59], [-0.89, 10.57, 38.63], [-0.42, 9.26, 37.67], [-1.35, 11.89, 37.67], [1.36, 13.35, 36.97], [-3.13, 7.8, 36.97], [-0.89, 13.49, 36.05], [-3.6, 9.12, 36.01], [0.39, 11.75, 35.1], [-2.17, 9.4, 35.1], [-2.18, 12.31, 34.47], [0.39, 8.84, 34.46], [-0.89, 10.57, 33.52], [1.82, 3.29, 33.55], [-3.13, 10.72, 32.58], [1.35, 10.42, 32.58], [-1.34, 9.05, 31.83], [-0.46, 12.12, 31.91], [-3.57, 9.17, 30.93], [-0.92, 13.45, 31.01], [-2.38, 7.35, 30.15], [0.55, 13.78, 30.18], [0.51, 10.89, 29.4], [-2.31, 10.16, 29.07], [1.91, 3.42, 28.4], [-0.81, 10.61, 28.28], [0.04, 9.44, 27.28], [-1.32, 11.99, 27.54]], "relaxed_positions_A": [[0.54, 3.92, 7.3], [-1.93, 12.0, 6.67], [-3.74, 10.9, 7.21], [-1.02, 12.96, 7.61], [-1.37, 14.52, 7.65], [1.25, 6.98, 8.82], [4.32, 7.54, 8.91], [0.1, 1.23, 8.88], [-1.27, 12.36, 9.16], [-2.48, 9.98, 9.12], [-1.14, 10.81, 9.58], [1.47, 6.64, 10.36], [2.85, 7.35, 10.87], [1.41, 5.08, 10.83], [0.22, 7.45, 11.09], [-3.96, 9.67, 11.13], [-0.9, 10.66, 11.17], [-3.46, 11.62, 12.26], [1.58, 4.43, 12.32], [4.2, 7.08, 13.01], [2.81, 5.11, 13.14], [0.22, 4.67, 13.21], [-2.7, 9.04, 13.3], [0.14, 0.74, 13.37], [-1.26, 11.45, 13.5], [-4.05, 8.81, 14.18], [0.98, 7.25, 14.25], [3.78, 6.43, 15.31], [1.49, 5.32, 15.37], [-2.65, 11.84, 15.5], [-3.88, 9.43, 15.68], [0.18, 3.02, 15.76], [-3.88, 10.97, 16.18], [-1.36, 15.27, 16.89], [0.01, 5.73, 17.32], [4.07, 8.06, 17.4], [2.84, 5.65, 17.57], [-1.31, 12.17, 17.71], [-3.59, 11.06, 17.77], [-0.79, 10.25, 18.83], [4.24, 8.68, 18.89], [1.44, 6.04, 19.58], [0.05, 8.01, 19.71], [2.88, 8.45, 19.77], [-0.03, 12.82, 19.87], [-2.62, 12.38, 19.94], [-4.01, 10.42, 20.06], [-1.39, 13.05, 20.77], [-1.77, 14.61, 20.85], [1.0, 6.54, 21.93], [4.16, 7.84, 21.92], [-0.07, 1.28, 21.98], [-1.2, 12.41, 22.26], [-2.7, 10.2, 22.21], [-1.29, 10.85, 22.72], [1.34, 6.61, 23.49], [2.6, 7.61, 23.84], [1.84, 5.21, 24.22], [0.07, 7.4, 24.16], [-4.13, 9.92, 24.2], [-1.1, 10.48, 24.27], [1.58, 2.88, 25.76], [1.13, 4.41, 25.54], [3.73, 6.35, 25.69], [1.8, 5.21, 26.81], [-0.42, 4.66, 25.23], [0.54, 12.67, 7.3], [-1.93, 3.25, 6.67], [1.68, 10.9, 7.21], [-1.02, 4.22, 7.61], [-1.37, 5.78, 7.65], [-4.18, 6.98, 8.82], [-1.11, 7.54, 8.91], [0.1, 9.98, 8.88], [-1.27, 3.62, 9.16], [2.94, 9.98, 9.12], [-1.14, 2.06, 9.58], [-3.95, 6.64, 10.36], [-2.57, 7.35, 10.87], [1.41, 13.82, 10.83], [0.22, 16.19, 11.09], [1.46, 9.67, 11.13], [-0.9, 1.91, 11.17], [1.96, 11.62, 12.26], [1.58, 13.18, 12.32], [-1.22, 7.08, 13.01], [-2.62, 5.11, 13.14], [0.22, 13.41, 13.21], [2.73, 9.04, 13.3], [0.14, 9.48, 13.37], [-1.26, 2.7, 13.5], [1.37, 8.81, 14.18], [-4.44, 7.25, 14.25], [-1.64, 6.43, 15.31], [1.49, 14.06, 15.37], [2.77, 11.84, 15.5], [1.54, 9.43, 15.68], [0.18, 11.76, 15.76], [1.55, 10.97, 16.18], [-1.36, 6.52, 16.89], [0.01, 14.47, 17.32], [-1.35, 8.06, 17.4], [-2.58, 5.65, 17.57], [-1.31, 3.43, 17.71], [1.83, 11.06, 17.77], [-0.79, 1.5, 18.83], [-1.18, 8.68, 18.89], [1.44, 14.79, 19.58], [0.05, 16.76, 19.71], [-2.54, 8.45, 19.77], [-0.03, 4.08, 19.87], [2.8, 12.38, 19.94], [1.41, 10.42, 20.06], [-1.39, 4.29, 20.77], [-1.78, 5.86, 20.85], [0.98, 15.42, 21.91], [-1.25, 7.82, 21.9], [-0.05, 10.01, 22.0], [-1.22, 3.66, 22.26], [2.73, 10.16, 22.3], [4.14, 10.86, 22.75], [-4.11, 6.73, 23.48], [-2.84, 7.72, 23.81], [1.85, 14.05, 24.1], [0.06, 16.22, 24.2], [1.2, 9.85, 24.3], [-0.94, 1.79, 24.28], [1.64, 11.71, 25.4], [1.13, 13.22, 25.39], [-1.63, 6.38, 25.55], [1.76, 14.12, 26.62], [-0.43, 13.44, 25.18], [1.09, 7.43, 47.18], [2.53, 10.78, 47.18], [-0.9, 7.65, 46.06], [1.81, 12.02, 46.3], [0.37, 5.78, 45.36], [-2.18, 3.67, 45.36], [-2.18, 6.51, 44.62], [0.37, 2.95, 44.61], [-0.9, 4.73, 43.75], [-3.62, 6.19, 43.74], [2.29, 13.63, 42.78], [1.34, 4.58, 42.78], [-1.38, 3.13, 42.14], [-0.43, 6.33, 42.14], [1.81, 12.02, 41.22], [-0.9, 7.64, 41.18], [3.09, 10.28, 40.27], [0.52, 7.92, 40.27], [0.52, 5.01, 39.64], [-2.33, 4.45, 39.63], [-3.62, 6.19, 38.69], [-0.9, 4.73, 38.73], [-0.43, 3.42, 37.76], [-1.37, 6.05, 37.76], [1.34, 7.5, 37.07], [2.28, 10.7, 37.07], [-0.9, 7.65, 36.15], [1.81, 12.02, 36.11], [0.38, 5.91, 35.2], [-2.19, 3.55, 35.2], [-2.19, 6.46, 34.56], [0.38, 2.99, 34.56], [-0.9, 4.73, 33.61], [-3.62, 6.19, 33.65], [2.27, 13.6, 32.71], [1.34, 4.59, 32.71], [-1.35, 3.1, 32.01], [-0.45, 6.4, 32.05], [1.8, 12.0, 31.09], [-0.92, 7.65, 31.03], [3.14, 10.32, 30.04], [0.5, 7.89, 30.08], [0.56, 5.01, 29.6], [-2.35, 4.42, 29.58], [-3.68, 6.09, 28.7], [-0.88, 4.75, 28.71], [-0.42, 3.48, 27.77], [-1.4, 6.19, 27.88], [-4.33, 10.34, 47.18], [2.53, 4.95, 47.18], [-0.9, 1.81, 46.06], [1.81, 6.19, 46.3], [-5.05, 8.7, 45.36], [3.24, 6.59, 45.36], [3.25, 9.43, 44.62], [0.37, 14.61, 44.61], [4.52, 7.64, 43.75], [1.81, 9.1, 43.74], [2.29, 7.8, 42.78], [-4.09, 7.49, 42.78], [-1.38, 14.79, 42.14], [4.99, 9.25, 42.14], [1.81, 6.19, 41.22], [-0.9, 1.81, 41.18], [-2.33, 13.2, 40.27], [0.52, 2.09, 40.27], [-4.9, 7.92, 39.64], [3.09, 7.37, 39.63], [1.81, 9.1, 38.69], [4.52, 7.65, 38.73], [-0.43, 15.08, 37.76], [4.06, 8.96, 37.76], [-4.08, 10.42, 37.07], [2.28, 4.87, 37.07], [-0.9, 1.82, 36.15], [1.81, 6.19, 36.11], [-5.04, 8.82, 35.2], [3.24, 6.47, 35.2], [3.23, 9.38, 34.56], [0.38, 14.65, 34.56], [4.52, 7.64, 33.61], [1.81, 9.1, 33.65], [2.27, 7.79, 32.7], [-4.06, 7.5, 32.67], [-1.41, 14.7, 32.08], [5.01, 9.23, 31.89], [1.8, 6.17, 31.12], [-0.85, 1.85, 30.98], [-2.32, 13.19, 30.09], [0.58, 2.19, 30.12], [-4.85, 8.13, 29.22], [3.16, 7.47, 29.74], [1.77, 9.12, 28.72], [4.44, 7.65, 28.62], [-0.58, 14.93, 27.92], [3.62, 8.5, 27.37], [1.09, 13.26, 47.18], [-2.9, 7.86, 47.18], [-0.9, 13.48, 46.06], [-3.62, 9.1, 46.3], [0.37, 11.61, 45.36], [-2.18, 9.5, 45.36], [-2.18, 12.34, 44.62], [0.37, 8.78, 44.61], [-0.9, 10.56, 43.75], [1.81, 3.27, 43.74], [-3.14, 10.72, 42.78], [1.34, 10.41, 42.78], [-1.38, 8.96, 42.14], [-0.43, 12.16, 42.14], [-3.62, 9.1, 41.22], [-0.9, 13.47, 41.18], [-2.33, 7.37, 40.27], [0.52, 13.75, 40.27], [0.52, 10.84, 39.64], [-2.33, 10.28, 39.63], [1.81, 3.27, 38.69], [-0.9, 10.56, 38.73], [-0.43, 9.25, 37.76], [-1.37, 11.88, 37.76], [1.34, 13.34, 37.07], [-3.15, 7.79, 37.07], [-0.9, 13.48, 36.15], [-3.62, 9.1, 36.11], [0.38, 11.74, 35.2], [-2.19, 9.38, 35.2], [-2.19, 12.29, 34.56], [0.38, 8.82, 34.56], [-0.9, 10.56, 33.61], [1.81, 3.27, 33.65], [-3.16, 10.71, 32.68], [1.35, 10.41, 32.69], [-1.34, 9.04, 31.9], [-0.49, 12.1, 31.98], [-3.58, 9.17, 30.97], [-0.94, 13.44, 31.06], [-2.38, 7.33, 30.2], [0.53, 13.78, 30.25], [0.49, 10.88, 29.45], [-2.34, 10.15, 29.11], [1.87, 3.41, 28.35], [-0.84, 10.59, 28.33], [-0.03, 9.42, 27.33], [-1.32, 11.97, 27.58]], "largest_force_eV_per_A": 0.02}, "notes_on_the_results": {"warnings": ["The joined cell has rearranged, moving an atom of O in La₂Si₂O₇ by 1.3 Å, and another search could end elsewhere.", "Alone, the slab of La₂Si₂O₇ has rearranged, moving an atom of La by 2.4 Å. Its bare levels are that slab's, and the work is measured against it."]}, "run_times": ["structure search with the learned potential PET-MAD and D3 (276 atoms): 675 s on 16 vCPUs (Intel Xeon).", "r²SCAN+rVV10 potentials and edges of a bulk crystal in our DFT code (44 atoms): 11 s on 16 vCPUs (AMD EPYC).", "HSE06 band edges of a bulk crystal in our DFT code (44 atoms): 19 s on 60 vCPUs (AMD EPYC).", "r²SCAN+rVV10 potentials and edges of a bulk crystal in our DFT code (12 atoms): 6 s on 16 vCPUs (AMD EPYC).", "HSE06 band edges of a bulk crystal in our DFT code (12 atoms): 31 s on 16 vCPUs (AMD EPYC).", "r²SCAN+rVV10 relaxation of a slab in our DFT code, 6 runs (144 to 276 atoms): 507 to 13,814 s each on 16 vCPUs (AMD EPYC, Intel Xeon).", "r²SCAN+rVV10 single point of a slab in our DFT code, 3 runs (144 to 276 atoms): 187 to 1,879 s each on 16 vCPUs (AMD EPYC).", "r²SCAN+rVV10 relaxation of a slab in our DFT code, 2 runs (132 atoms): 131 to 169 s each on 16 vCPUs (AMD EPYC, Intel Xeon).", "r²SCAN+rVV10 single point of a slab in our DFT code, 2 runs (132 atoms): 49 to 51 s each on 16 vCPUs (AMD EPYC)."]}